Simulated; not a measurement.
{"formula": "Ag3TaSe2S2", "space_group": "Cmm2", "property": "phonon spectrum", "method": {"name": "harmonic phonons by finite displacements in r²SCAN+rVV10", "program": "The DFT code for the forces and phonopy 4.13 for the interpolation, with our own scripts for the force constants and sums", "known_error": "In our tests of r²SCAN on insulators without moments, the highest optical frequency at Γ, without any longitudinal shift, was typically 1.3% from the measured one (91 crystals) and the entropy at 298 K 1.2% (62), with nine in ten within about 6 and 4%, but one soft polar mode was 30% too low."}, "notes": ["The force constants are from frozen waves at 6 distinct wavevectors, on a superlattice that is at least 12 Å across.", "The LO–TO splitting is from Born charges and ε∞ found by perturbation theory with r²SCAN.", "The optical frequencies at Γ are without the shift of the longitudinal modes.", "The sums over the modes are given whether or not the crystal survives to each temperature, and leave out anharmonicity and thermal expansion.", "An instability between the calculated wavevectors could be missed, as could a weak one to a uniform strain.", "The Debye temperature is that of a Debye spectrum with the same mean frequency, and can lie far from the usual one, which rests on the sound waves.", "The dispersion's lines are in the reciprocal axes of the conventional cell, and run from Γ up to the wave that doubles the primitive cell. A point with * is interpolated, which is least sure for the lowest branches, and can make a real mode imaginary. At ζ = 0 the longitudinal modes have their shift for that direction.", "Wavevectors q are in the reciprocal axes of the conventional cell.", "The values leave out spin–orbit coupling.", "The remaining notes are on the crystal's structure and ground state.", "r²SCAN+rVV10 puts Cu's and Ag's filled d levels too high, so such a compound's gap is typically 0.6 to 1.1 eV too narrow, and can close."], "structure": {"cell": {"a": 8.367, "b": 8.825, "c": 6.077}, "sites": [["Ag", "2a", 0, 0, 0], ["Ag", "4c", 0.25, 0.25, 0.4994], ["Ta", "2a", 0, 0, 0.5006], ["Se", "4d", 0.2437, 0, 0.7333], ["S", "4e", 0, 0.2138, 0.2773]], "relaxed_in": "r²SCAN+rVV10", "starting_structure": "a guess, made by putting other elements into another crystal's structure, and relaxing or resizing it with learned potentials"}, "values": {"has_imaginary_modes": false, "highest_frequency_cm-1": 391, "optical_frequencies_at_gamma_cm-1": [34, 35, 36, 95, 98, 99, 108, 111, 117, 161, 163, 170, 175, 239, 241, 246, 257, 262, 272, 373, 386], "highest_longitudinal_frequency_at_gamma_cm-1": 391, "frequencies_at_zone_boundary_cm-1": {"q = (1, 0, 0)": [12, 32, 37, 37, 56, 61, 87, 99, 106, 106, 112, 113, 159, 161, 168, 177, 237, 244, 244, 252, 270, 273, 379, 387], "q = (1/2, 1/2, 1/2)": [13, 32, 37, 37, 58, 58, 87, 98, 106, 106, 112, 114, 159, 162, 168, 177, 235, 240, 250, 255, 264, 275, 377, 389], "q = (1, 0, 1/2)": [16, 17, 18, 58, 61, 64, 86, 86, 108, 108, 108, 124, 159, 161, 166, 178, 235, 245, 248, 252, 268, 274, 382, 390], "q = (0, 0, 1/2)": [17, 17, 34, 38, 40, 58, 95, 99, 100, 105, 109, 117, 162, 162, 168, 176, 238, 240, 248, 257, 260, 276, 372, 390], "q = (1/2, 1/2, 0)": [17, 18, 36, 36, 40, 58, 96, 97, 102, 106, 111, 113, 161, 161, 170, 176, 235, 241, 247, 255, 266, 272, 377, 386]}, "dispersion_cm-1": {"(ζ, 0, 0)": {"ζ = 0": [0, 0, 0, 34, 35, 36, 95, 98, 99, 109, 111, 117, 161, 164, 170, 175, 239, 241, 247, 257, 267, 272, 373, 386], "ζ = 1/4*": [8, 17, 23, 35, 36, 36, 95, 98, 100, 110, 111, 115, 161, 163, 170, 175, 238, 240, 247, 256, 267, 272, 373, 386], "ζ = 1/2*": [18, 28, 36, 36, 39, 43, 95, 98, 102, 110, 111, 112, 161, 162, 169, 176, 237, 240, 247, 254, 268, 272, 375, 386], "ζ = 3/4*": [20, 27, 37, 38, 53, 54, 91, 99, 105, 106, 111, 113, 160, 161, 168, 177, 237, 242, 245, 253, 270, 273, 378, 386], "ζ = 1": [12, 32, 37, 37, 56, 61, 87, 99, 106, 106, 112, 113, 159, 161, 168, 177, 237, 244, 244, 252, 270, 273, 379, 387]}, "(0, ζ, 0)": {"ζ = 0": [0, 0, 0, 34, 35, 36, 95, 98, 99, 108, 111, 118, 161, 163, 171, 175, 239, 241, 246, 257, 262, 272, 383, 386], "ζ = 1/4*": [11, 18, 27, 34, 36, 37, 96, 98, 99, 107, 111, 118, 160, 164, 169, 176, 237, 243, 245, 255, 264, 272, 381, 387], "ζ = 1/2*": [20, 27, 34, 39, 42, 47, 96, 98, 98, 106, 112, 117, 158, 164, 168, 178, 236, 245, 245, 253, 267, 273, 379, 388], "ζ = 3/4*": [19, 28, 36, 39, 52, 58, 90, 99, 103, 106, 112, 115, 158, 162, 168, 178, 236, 244, 245, 252, 270, 273, 379, 387], "ζ = 1": [12, 32, 37, 37, 56, 61, 87, 99, 106, 106, 112, 113, 159, 161, 168, 177, 237, 244, 244, 252, 270, 273, 379, 387]}, "(0, 0, ζ)": {"ζ = 0": [0, 0, 0, 34, 35, 36, 95, 98, 99, 108, 111, 117, 161, 163, 170, 176, 239, 242, 246, 257, 262, 273, 373, 391], "ζ = 1/8*": [6, 7, 21, 34, 36, 36, 95, 98, 99, 108, 111, 117, 161, 163, 170, 176, 239, 242, 246, 257, 262, 274, 373, 391], "ζ = 1/4*": [12, 12, 34, 37, 38, 39, 95, 99, 99, 108, 109, 117, 162, 163, 169, 176, 239, 240, 247, 257, 261, 275, 373, 391], "ζ = 3/8*": [15, 16, 34, 38, 39, 53, 95, 99, 100, 106, 109, 117, 162, 162, 168, 176, 239, 239, 248, 257, 260, 276, 372, 391], "ζ = 1/2": [17, 17, 34, 38, 40, 58, 95, 99, 100, 105, 109, 117, 162, 162, 168, 176, 238, 240, 248, 257, 260, 276, 372, 390]}}, "density_of_states": {"bin_width_cm-1": 20, "percent_of_modes": [2, 15, 8, 0, 9, 16, 1, 2, 14, 0, 0, 5, 12, 8, 0, 0, 0, 0, 4, 4]}, "mean_frequency_cm-1": 158, "mean_frequency_by_element_cm-1": {"Ag": 86, "Ta": 150, "Se": 157, "S": 271}, "debye_temperature_of_the_mean_frequency_K": 303, "widest_gap_cm-1": 96, "branch_groups": [{"branches": 6, "range_cm-1": [0, 64], "kinetic_energy_percent": {"Ag": 66, "Se": 17, "Ta": 10}}, {"branches": 6, "range_cm-1": [86, 124], "kinetic_energy_percent": {"Ag": 62, "Ta": 24}}, {"branches": 4, "range_cm-1": [158, 178], "kinetic_energy_percent": {"Se": 74, "Ag": 22}}, {"branches": 6, "range_cm-1": [235, 276], "kinetic_energy_percent": {"S": 60, "Se": 24, "Ta": 11}}, {"branches": 2, "range_cm-1": [372, 391], "kinetic_energy_percent": {"S": 85, "Ta": 14}}], "zero_point_energy_meV_per_atom": 29.4, "vibrational_free_energy_meV_per_atom": {"50 K": 28, "100 K": 21, "200 K": -4, "298 K": -41, "600 K": -194, "1000 K": -457}, "vibrational_entropy_J_per_K_mol_atoms": {"50 K": 8.2, "100 K": 17.3, "200 K": 30.7, "298 K": 39.7, "600 K": 56.6, "1000 K": 69.2}, "isochoric_heat_capacity_J_per_K_mol_atoms": {"50 K": 9.8, "100 K": 16.4, "200 K": 21.7, "298 K": 23.4, "600 K": 24.5, "1000 K": 24.8}, "isochoric_specific_heat_at_298_K_J_per_g_K": 0.257, "mean_on_site_force_constant_N_per_m": {"Ag": 68, "Ta": 351, "Se": 137, "S": 155}, "rms_displacement_along_one_axis_at_298_K_Å": {"Ag": 0.191, "Ta": 0.112, "Se": 0.152, "S": 0.148}, "rms_displacement_along_one_axis_at_0_K_Å": {"Ag": 0.054, "Ta": 0.034, "Se": 0.047, "S": 0.054}, "rms_displacement_by_axis_at_298_K_Å": {"Ag": {"a": 0.19, "b": 0.191, "c": 0.192}, "Ta": {"a": 0.113, "b": 0.11, "c": 0.113}, "Se": {"a": 0.138, "b": 0.163, "c": 0.154}, "S": {"a": 0.161, "b": 0.134, "c": 0.148}}}, "ground_state": {"method": "r²SCAN+rVV10", "program": "dft", "energy_above_hull_meV_per_atom": 53, "magnetic_order": "none"}, "notes_on_the_results": {"notes": ["The zone's boundary is listed only where a wave doubles the cell. The softest mode there has 75% of its kinetic energy on Ag and 19% on Se. Ag moves furthest."]}, "run_times": {"this_property": ["r²SCAN+rVV10 single point (8 atoms, 128 k-points): 24 s on 4 vCPUs (AMD EPYC).", "r²SCAN+rVV10 single point, 63 runs: from 10 s (8 atoms, 128 k-points) to 26 s (16 atoms, 64 k-points) on 16 vCPUs (AMD EPYC), summing to 18 min.", "r²SCAN DFPT permittivity and Born charges with their ground state (8 atoms, 105 k-points, further k-points of its own for the field's response): 18 s on 16 vCPUs (AMD EPYC).", "phonopy, phonon spectrum and thermal properties from given force constants (8 atoms): 2 s on 4 vCPUs (AMD EPYC).", "phonopy, phonon density of states from given force constants (8 atoms): 2 s on 4 vCPUs (AMD EPYC).", "phonopy, phonon dispersion from given force constants (8 atoms): 2 s on 4 vCPUs (AMD EPYC).", "Together these used 4.9 vCPU-hours."]}}